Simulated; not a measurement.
{"material": "P6₃/mmc Zr(0001) on Pm-3m Ca₃BiN(110)", "family": "metals on semiconductors and insulators", "design": {"substrate": "Ca3BiN", "film": "Zr", "fit": 1}, "method": "One abrupt interface between two stoichiometric slabs in vacuum, at 0 K, with the film strained to the substrate. Indices are on the axes of each space group's standard setting. Each crystal was relaxed beforehand in r²SCAN+rVV10 in VASP. The learned potential PET-MAD ranked its faces and endings, and with D3 chose the arrangement, and but for magnetic metals and some other magnets set the film's thinning and inner displacements and each slab's far face, which DFT holds as they are. r²SCAN+rVV10 in our DFT code (PAW, 480 eV, dipole correction) relaxed up to 6 Å on each side of the interface, and the same atoms of each slab alone, for up to three pairs of endings. The values are those of the pair with the highest work of separation less the cost of its two cuts, which is the potential's less what the bare slabs gain in DFT. Band edges are those of the unstrained bulk crystals in HSE06, plus any spin–orbit shift, lined up by the atoms' potentials in each slab's middle, and followed to the interface along any field there. The spin–orbit shifts of Ca₃BiN are HSE06's own, on that build. They're how far the whole zone's edges move, against the mean potential, when the coupling is turned on.", "check_against_measurements": {"summary": "The barriers were compared with published measurements on 249 pairs, whatever face was measured and with a pair's two barriers related by its measured gap, and were 0.45 eV off for electrons and 0.53 for holes (root mean square), with the largest misses on wide gaps. Their differences between two substrates under one metal beat predicting none, though for electrons only narrowly without the gaps of over 5 eV, but those between two metals on one substrate didn't: they were 0.44 eV off against 0.38, though 70% of those measured at 0.2 eV or more had the right sign. The works were compared with those of 62 pairs, mostly from liquid drops on ceramics or glass and then raised by 28% (the median by which the solid metals' calculated surface energies exceed their liquids' measured surface tensions), and were 0.76 J/m² too high on average, most of all on nitrides, SiC and diamond, and their differences were worse than predicting none (1.04 against 0.54 J/m²). The dipole is unchecked. Where two metals' barriers were calculated to differ by 0.65 eV or more, the measured difference was typically a third of that, so a ranking of metals is the calculation's, and may not hold in real contacts. The 25 electron barriers that were calculated at 0.6 eV or less, with 1.5 eV or more for holes, were 0.5 eV too low on average. About a fifth of the library was added after this comparison: most of its magnets, ordered alloys and semimetals, every crystal of over 24 atoms, and those with Pr, Nd or a noble gas. Eleven electron barriers with those metals, seven of them Cr's, were then 0.77 eV off, or 0.43 without Cr on BN, which was 2.2 eV too low. Three more were stopped unfinished.", "properties": {"electron barrier": {"bar": "missed, with an error in a change of substrate of 0.63 eV, against a bar of 0.40 and 1.31 for predicting no change", "least_change_taken_as_resolved": "0.65 eV"}, "hole barrier": {"bar": "missed, with an error in a change of substrate of 0.80 eV, against a bar of 0.40 and 1.71 for predicting no change", "least_change_taken_as_resolved": "0.8 eV"}}, "failed": {"a barrier's change between two metals on one substrate": "an error of 0.44 eV, against a bar of 0.40 and 0.38 for predicting no change", "work of separation": "an error in a change of 1.04 J/m², against a bar of 0.45 and 0.54 for predicting no change"}}, "known_limit": "Against measurements of liquid metals on crystals with a gap, this method's works of separation did worse than predicting no change. They are those of ideal, clean faces, and can be many times the measured ones, above all on diamond, SiC and nitrides.", "warnings": ["Nothing tests how far the two crystals would react in time, or whether this interface could be grown. Other faces, endings or oxygen contents can give very different values."], "caution": "Some of these results are doubtful; see the notes after them.", "substrate": {"formula": "Ca3BiN", "space_group": "Pm-3m", "lattice_lengths_A": [4.877, 4.877, 4.877], "face": "(110)", "cells_in_the_ending": 1, "outer_planes_before_relaxing": "Ca, CaBiN at 1.7 Å (the cut goes through a plane of Ca₂, and leaves it partly filled, with Ca)", "on_the_relaxed_bare_face": "each element's outermost atom lies at a depth of 0.0 Å for Ca, 1.3 Å for Bi and 1.4 Å for N", "hse06_gap_eV": 0.6, "r2scan_rvv10_gap_without_spin_orbit_coupling_eV": 0.7, "spin_orbit_coupling_included": true, "bare_ionisation_energy_eV": 1.73, "bare_electron_affinity_eV": 1.12}, "film": {"formula": "Zr", "space_group": "P6_3/mmc", "lattice_lengths_A": [3.236, 3.236, 5.14], "face": "(0001)", "cells_in_the_ending": 1, "outer_planes_before_relaxing": "Zr, Zr at 2.6 Å", "note": "The lattice lengths are the unstrained crystal's, and the bare levels the strained film's.", "bare_work_function_eV": 4.37}, "fit": "11 cells of Zr(0001) on 3 of Ca₃BiN(110), with [5-4-10] along [1-11], in 100.9 Å² and 160 atoms; the film is strained by +3.9% and −2.6% in the plane and −0.7% along its normal", "values": {"electron_barrier_eV": 0.15, "hole_barrier_eV": 0.45, "work_of_separation_J_per_m2": 1.44, "shortest_distance_across_A": 2.09, "interface_dipole_eV": 3.1}, "standard_errors": {}, "definitions": {"electron_barrier_eV": "The substrate's conduction edge less the Fermi level.", "hole_barrier_eV": "The Fermi level less the substrate's valence edge.", "work_of_separation_J_per_m2": "The energy to part the interface into two relaxed slabs, with the film still strained.", "shortest_distance_across_A": "The shortest distance between an atom of the substrate and one of the film.", "interface_dipole_eV": "How far joining raises the film's levels against the substrate's, from where a common vacuum level puts them."}, "search": ["the learned potential PET-MAD, with D3's dispersion, relaxed 32 placings, and has a work of separation of 1.67 J/m² for this one", "Ca₃BiN ends, before relaxing and in one cell of its face, in Ca, CaBiN at 1.7 Å (the cut goes through a plane of Ca₂, and leaves it partly filled, with Ca)", "Zr ends, before relaxing and in one cell of its face, in Zr, Zr at 2.6 Å"], "other_endings": [], "bonding": "shortest distance across 2.09 Å (Zr–N, the film's atom first); contacts within 1.17 times their covalent radii and 0.7 Å of both atoms' shortest: Zr–N 3.0 per nm² at 2.09–2.11 Å, Zr–Ca 10.9 per nm² at 2.79–3.84 Å, Zr–Bi 3.0 per nm² at 3.19–3.41 Å", "structure": {"cell_A": [[4.877, 6.897, 0.0], [-9.754, 6.897, 0.0], [0.0, 0.0, 50.4]], "symbols": "Ca Ca Bi N Ca Ca Ca Bi N Ca Ca Ca Bi N Ca Ca Ca Bi N Ca Ca Ca Bi N Ca Ca Ca Bi N Ca Ca Ca Bi N Ca Ca Ca Bi N Ca Ca Ca Bi N Ca Ca Ca Bi N Ca Ca Ca Bi N Ca Ca Ca Bi N Ca Ca Ca Bi N Ca Ca Ca Bi N Ca Ca Ca Bi N Ca Ca Ca Bi N Ca Ca Ca Bi N Ca Ca Ca Bi N Ca Ca Ca Bi N Ca Ca Ca Bi N Ca Ca Ca Bi N Ca Zr Zr Zr Zr Zr Zr Zr Zr Zr Zr Zr Zr Zr Zr Zr Zr Zr Zr Zr Zr Zr Zr Zr Zr Zr Zr Zr Zr Zr Zr Zr Zr Zr Zr Zr Zr Zr Zr Zr Zr Zr Zr Zr Zr Zr Zr Zr Zr Zr Zr Zr Zr Zr Zr Zr", "substrate_atoms": 105, "positions_from_the_learned_potential_A": [[-7.32, 5.34, 7.54], [-4.88, 10.18, 8.86], [-4.88, 6.81, 8.89], [-2.44, 10.5, 8.9], [-2.44, 8.52, 10.42], [-2.44, 11.99, 10.73], [-4.88, 6.91, 12.32], [-4.88, 10.29, 12.33], [-2.44, 6.9, 12.33], [-2.44, 12.07, 14.02], [-2.44, 8.62, 14.02], [-4.88, 10.35, 15.75], [-4.88, 6.9, 15.75], [-2.44, 10.35, 15.75], [-2.44, 8.62, 17.47], [-7.32, 5.17, 17.47], [-4.88, 6.9, 19.2], [-4.88, 10.35, 19.2], [-2.44, 6.9, 19.2], [-2.44, 12.07, 20.92], [-2.44, 8.62, 20.92], [-4.88, 10.35, 22.64], [-4.88, 6.9, 22.64], [-2.44, 10.35, 22.64], [-2.44, 8.62, 24.37], [-2.44, 12.07, 24.37], [-4.89, 6.91, 26.06], [-4.86, 10.32, 26.14], [-2.45, 6.88, 26.1], [-2.43, 12.04, 27.75], [-2.46, 8.54, 27.93], [-4.86, 10.31, 29.62], [-5.0, 6.91, 29.37], [-2.46, 10.27, 29.84], [-7.36, 5.65, 31.21], [2.44, 5.34, 7.54], [0.0, 3.28, 8.86], [-4.88, 13.71, 8.89], [2.43, 3.6, 8.9], [-7.31, 8.52, 10.42], [2.44, 5.09, 10.73], [0.0, 0.01, 12.32], [-0.0, 3.4, 12.33], [-7.32, 6.9, 12.33], [2.44, 5.17, 14.02], [-7.32, 8.62, 14.02], [0.0, 3.45, 15.75], [0.0, 0.0, 15.75], [2.44, 3.45, 15.75], [-7.32, 8.62, 17.47], [2.44, 5.17, 17.47], [0.0, 0.0, 19.2], [-0.0, 3.45, 19.2], [-7.32, 6.9, 19.2], [2.44, 5.17, 20.92], [-7.32, 8.62, 20.92], [-0.0, 3.45, 22.64], [0.0, 0.0, 22.64], [2.44, 3.45, 22.64], [-7.32, 8.62, 24.37], [2.44, 5.17, 24.37], [0.01, 0.02, 26.05], [-0.0, 3.43, 26.13], [-7.32, 6.88, 26.1], [2.45, 5.12, 27.63], [-7.32, 8.56, 27.91], [0.0, 3.42, 29.63], [-9.66, 6.89, 29.3], [-7.3, 10.36, 29.73], [2.48, 5.69, 30.72], [-2.44, 5.34, 7.54], [0.0, 10.18, 8.86], [-0.0, 6.81, 8.89], [-2.44, 3.6, 8.9], [2.44, 8.52, 10.42], [-2.44, 5.09, 10.73], [0.0, 6.91, 12.32], [-0.0, 10.29, 12.33], [2.44, 6.9, 12.33], [-2.44, 5.17, 14.02], [-2.44, 1.72, 14.02], [-4.88, 3.45, 15.75], [-0.0, 6.9, 15.75], [-2.44, 3.45, 15.75], [-2.44, 1.72, 17.47], [-2.44, 5.17, 17.47], [-0.0, 6.9, 19.2], [-4.88, 3.45, 19.2], [2.44, 6.9, 19.2], [-2.44, 5.17, 20.92], [-2.44, 1.72, 20.92], [-4.88, 3.45, 22.64], [0.0, 6.9, 22.64], [-2.44, 3.45, 22.64], [-2.44, 1.72, 24.37], [-2.44, 5.17, 24.37], [0.01, 6.93, 26.04], [-0.01, 10.32, 26.15], [2.44, 6.88, 26.09], [-2.45, 5.1, 27.62], [2.46, 8.55, 27.96], [-0.03, 10.3, 29.69], [0.01, 6.92, 29.27], [-2.44, 3.45, 29.79], [-2.46, 5.72, 30.65], [-6.12, 10.52, 42.86], [1.78, 3.48, 40.45], [-6.16, 10.53, 37.85], [2.12, 3.62, 35.06], [-7.27, 9.57, 31.67], [-5.68, 7.39, 42.86], [-7.53, 7.24, 40.45], [-5.71, 7.4, 37.85], [-7.4, 7.36, 34.72], [-4.93, 7.56, 32.58], [-3.46, 12.41, 42.86], [-5.31, 12.26, 40.45], [-3.5, 12.41, 37.85], [-5.09, 12.44, 35.47], [-4.92, 11.01, 33.06], [-2.57, 6.14, 42.86], [-4.43, 5.99, 40.45], [-2.61, 6.14, 37.85], [-4.55, 6.02, 35.4], [-2.42, 6.01, 33.45], [-5.23, 4.25, 42.86], [-2.21, 11.01, 40.45], [-5.27, 4.26, 37.85], [-2.37, 11.16, 35.13], [-5.0, 4.11, 33.08], [-3.02, 9.27, 42.86], [-4.87, 9.12, 40.45], [-3.05, 9.28, 37.85], [-4.78, 9.11, 35.32], [-2.5, 9.4, 31.73], [0.53, 4.88, 42.86], [-1.32, 4.74, 40.45], [0.49, 4.89, 37.85], [-1.38, 4.6, 35.58], [0.11, 4.25, 33.06], [-2.13, 3.0, 42.86], [-3.98, 2.85, 40.45], [-2.17, 3.01, 37.85], [-3.72, 2.64, 35.15], [-2.39, 2.79, 31.79], [0.09, 8.02, 42.86], [-1.77, 7.87, 40.45], [0.05, 8.03, 37.85], [-1.76, 8.27, 35.15], [0.04, 7.76, 32.49], [0.97, 1.75, 42.86], [-0.88, 1.6, 40.45], [0.94, 1.76, 37.85], [-0.61, 1.76, 35.24], [0.12, 0.91, 32.33], [3.19, 6.76, 42.86], [1.34, 6.62, 40.45], [3.15, 6.77, 37.85], [0.87, 6.56, 35.44], [2.7, 6.53, 33.52]], "relaxed_positions_A": [[-7.32, 5.34, 7.54], [-4.88, 10.18, 8.86], [-4.88, 6.81, 8.89], [-2.44, 10.5, 8.9], [-2.44, 8.52, 10.42], [-2.44, 11.99, 10.73], [-4.88, 6.91, 12.32], [-4.88, 10.29, 12.33], [-2.44, 6.9, 12.33], [-2.44, 12.07, 14.02], [-2.44, 8.62, 14.02], [-4.88, 10.35, 15.75], [-4.88, 6.9, 15.75], [-2.44, 10.35, 15.75], [-2.44, 8.62, 17.47], [-7.32, 5.17, 17.47], [-4.88, 6.9, 19.2], [-4.88, 10.35, 19.2], [-2.44, 6.9, 19.2], [-2.44, 12.07, 20.92], [-2.44, 8.62, 20.92], [-4.88, 10.35, 22.64], [-4.88, 6.9, 22.64], [-2.44, 10.35, 22.64], [-2.44, 8.62, 24.37], [-2.44, 12.07, 24.37], [-4.89, 6.92, 26.07], [-4.87, 10.32, 26.12], [-2.45, 6.88, 26.09], [-2.45, 12.05, 27.74], [-2.46, 8.54, 27.93], [-4.88, 10.31, 29.64], [-4.99, 6.89, 29.37], [-2.46, 10.26, 29.83], [-7.38, 5.63, 31.17], [2.44, 5.34, 7.54], [0.0, 3.28, 8.86], [-4.88, 13.71, 8.89], [2.43, 3.6, 8.9], [-7.31, 8.52, 10.42], [2.44, 5.09, 10.73], [0.0, 0.01, 12.32], [-0.0, 3.4, 12.33], [-7.32, 6.9, 12.33], [2.44, 5.17, 14.02], [-7.32, 8.62, 14.02], [0.0, 3.45, 15.75], [0.0, 0.0, 15.75], [2.44, 3.45, 15.75], [-7.32, 8.62, 17.47], [2.44, 5.17, 17.47], [0.0, 0.0, 19.2], [0.0, 3.45, 19.2], [-7.32, 6.9, 19.2], [2.44, 5.17, 20.92], [-7.32, 8.62, 20.92], [0.0, 3.45, 22.64], [0.0, 0.0, 22.64], [2.44, 3.45, 22.64], [-7.32, 8.62, 24.37], [2.44, 5.17, 24.37], [0.01, 0.02, 26.06], [-0.0, 3.43, 26.12], [-7.32, 6.88, 26.09], [2.45, 5.13, 27.64], [-7.33, 8.54, 27.93], [-0.01, 3.45, 29.62], [-9.71, 6.88, 29.32], [-7.32, 10.34, 29.76], [2.43, 5.68, 30.76], [-2.44, 5.34, 7.54], [0.0, 10.18, 8.86], [-0.0, 6.81, 8.89], [-2.44, 3.6, 8.9], [2.44, 8.52, 10.42], [-2.44, 5.09, 10.73], [0.0, 6.91, 12.32], [-0.0, 10.29, 12.33], [2.44, 6.9, 12.33], [-2.44, 5.17, 14.02], [-2.44, 1.72, 14.02], [-4.88, 3.45, 15.75], [0.0, 6.9, 15.75], [-2.44, 3.45, 15.75], [-2.44, 1.72, 17.47], [-2.44, 5.17, 17.47], [0.0, 6.9, 19.2], [-4.88, 3.45, 19.2], [2.44, 6.9, 19.2], [-2.44, 5.17, 20.92], [-2.44, 1.72, 20.92], [-4.88, 3.45, 22.64], [0.0, 6.9, 22.64], [-2.44, 3.45, 22.64], [-2.44, 1.72, 24.37], [-2.44, 5.17, 24.37], [0.0, 6.94, 26.06], [-0.01, 10.33, 26.13], [2.44, 6.89, 26.09], [-2.45, 5.12, 27.64], [2.45, 8.54, 27.95], [-0.02, 10.33, 29.69], [0.02, 6.96, 29.3], [-2.43, 3.49, 29.83], [-2.43, 5.78, 30.67], [-6.1, 10.48, 42.89], [1.8, 3.44, 40.48], [-6.14, 10.49, 37.88], [2.14, 3.5, 35.18], [-7.36, 9.54, 31.7], [-5.66, 7.34, 42.89], [-7.51, 7.2, 40.48], [-5.69, 7.35, 37.88], [-7.38, 7.27, 34.74], [-4.96, 7.56, 32.61], [-3.44, 12.36, 42.89], [-5.29, 12.21, 40.48], [-3.48, 12.37, 37.88], [-5.08, 12.39, 35.51], [-4.9, 10.95, 33.11], [-2.55, 6.09, 42.89], [-4.4, 5.94, 40.48], [-2.59, 6.1, 37.88], [-4.57, 5.99, 35.46], [-2.45, 5.96, 33.45], [-5.21, 4.21, 42.89], [-2.19, 10.96, 40.48], [-5.25, 4.22, 37.88], [-2.31, 11.07, 35.16], [-4.99, 4.25, 33.07], [-3.0, 9.22, 42.89], [-4.85, 9.08, 40.48], [-3.03, 9.23, 37.88], [-4.75, 9.05, 35.38], [-2.5, 9.37, 31.73], [0.55, 4.84, 42.89], [-1.3, 4.69, 40.48], [0.51, 4.84, 37.88], [-1.29, 4.59, 35.62], [0.14, 4.24, 33.15], [-2.11, 2.95, 42.89], [-3.96, 2.81, 40.48], [-2.15, 2.96, 37.88], [-3.74, 2.68, 35.17], [-2.39, 2.86, 31.84], [0.11, 7.97, 42.89], [-1.74, 7.82, 40.48], [0.07, 7.98, 37.88], [-1.7, 8.11, 35.27], [0.05, 7.83, 32.59], [0.99, 1.7, 42.89], [-0.86, 1.55, 40.48], [0.96, 1.71, 37.88], [-0.6, 1.71, 35.27], [0.08, 0.8, 32.4], [3.21, 6.72, 42.89], [1.36, 6.57, 40.48], [3.17, 6.73, 37.88], [1.03, 6.56, 35.48], [2.74, 6.46, 33.52]], "largest_force_eV_per_A": 0.055}, "notes_on_the_results": {"warnings": ["The slab of Ca₃BiN carries a field, by which its levels are put 0.26 eV lower at the interface than in its middle. The values are less sure for that.", "Ca₃BiN's bare levels, and so the dipole, are those of its partly filled plane, and may be far from a real surface's. So may the line-up, where the crystals hardly bond.", "The joined cell has rearranged, moving an atom of Zr in Zr by 2.0 Å, and another search could end elsewhere.", "The comparison with measurements had no search of the whole zone, and took every spin–orbit shift from r²SCAN, so it doesn't test how the edges of Ca₃BiN are found here."]}, "run_times": ["structure search with the learned potential PET-MAD and D3 (160 atoms): 447 s on 16 vCPUs (AMD EPYC).", "r²SCAN+rVV10 potentials and edges of a bulk crystal in our DFT code (5 atoms): 5 s on 16 vCPUs (AMD EPYC).", "HSE06 band edges of a bulk crystal in our DFT code (5 atoms): 7 s on 16 vCPUs (AMD EPYC).", "r²SCAN+rVV10 relaxation of a slab in our DFT code, 2 runs (105 to 160 atoms): 78 to 1,039 s each on 16 vCPUs (AMD EPYC, Intel Xeon).", "r²SCAN+rVV10 single point of a slab in our DFT code (160 atoms): 436 s on 60 vCPUs (AMD EPYC).", "r²SCAN+rVV10 single point of a slab in our DFT code (105 atoms): 121 s on 16 vCPUs (AMD EPYC).", "r²SCAN+rVV10 relaxation of a slab in our DFT code (55 atoms): 196 s on 16 vCPUs (Intel Xeon).", "r²SCAN+rVV10 single point of a slab in our DFT code (55 atoms): 453 s on 16 vCPUs (Intel Xeon).", "HSE06 band edges of Ca₃BiN, at listed points and over the zone, in our DFT code (5 atoms): 8 s on 16 vCPUs (AMD EPYC).", "HSE06 band edges of Ca₃BiN over the zone, without and with spin–orbit coupling, each started from r²SCAN, in our DFT code (5 atoms): 58 s on 16 vCPUs (Intel Xeon)."]}